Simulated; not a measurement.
{"material": "Fm-3m DyH₂(111) on P6₃/mmc Sc₂O₂S(0001)", "family": "metals on semiconductors and insulators", "design": {"substrate": "Sc2O2S", "film": "DyH2", "fit": 1}, "method": "One abrupt interface between two stoichiometric slabs in vacuum, at 0 K, with the film strained to the substrate. Indices are on the axes of each space group's standard setting. Each crystal was relaxed beforehand in r²SCAN+rVV10 in VASP. The learned potential PET-MAD ranked its faces and endings, and with D3 chose the arrangement, and but for magnetic metals and some other magnets set the film's thinning and inner displacements and each slab's far face, which DFT holds as they are. r²SCAN+rVV10 in our DFT code (PAW, 480 eV, dipole correction) relaxed up to 6 Å on each side of the interface, and the same atoms of each slab alone, for up to three pairs of endings. The values are those of the pair with the highest work of separation less the cost of its two cuts, which is the potential's less what the bare slabs gain in DFT. Band edges are those of the unstrained bulk crystals in HSE06, plus any spin–orbit shift from r²SCAN in VASP, lined up by the atoms' potentials in each slab's middle, and followed to the interface along any field there.", "check_against_measurements": {"summary": "The barriers were compared with published measurements on 249 pairs, whatever face was measured and with a pair's two barriers related by its measured gap, and were 0.45 eV off for electrons and 0.53 for holes (root mean square), with the largest misses on wide gaps. Their differences between two substrates under one metal beat predicting none, though for electrons only narrowly without the gaps of over 5 eV, but those between two metals on one substrate didn't: they were 0.44 eV off against 0.38, though 70% of those measured at 0.2 eV or more had the right sign. The works were compared with those of 62 pairs, mostly from liquid drops on ceramics or glass and then raised by 28% (the median by which the solid metals' calculated surface energies exceed their liquids' measured surface tensions), and were 0.76 J/m² too high on average, most of all on nitrides, SiC and diamond, and their differences were worse than predicting none (1.04 against 0.54 J/m²). The dipole is unchecked. Where two metals' barriers were calculated to differ by 0.65 eV or more, the measured difference was typically a third of that, so a ranking of metals is the calculation's, and may not hold in real contacts. The 25 electron barriers that were calculated at 0.6 eV or less, with 1.5 eV or more for holes, were 0.5 eV too low on average. About a fifth of the library was added after this comparison: most of its magnets, ordered alloys and semimetals, every crystal of over 24 atoms, and those with Pr, Nd or a noble gas. Eleven electron barriers with those metals, seven of them Cr's, were then 0.77 eV off, or 0.43 without Cr on BN, which was 2.2 eV too low. Three more were stopped unfinished.", "properties": {"electron barrier": {"bar": "missed, with an error in a change of substrate of 0.63 eV, against a bar of 0.40 and 1.31 for predicting no change", "least_change_taken_as_resolved": "0.65 eV"}, "hole barrier": {"bar": "missed, with an error in a change of substrate of 0.80 eV, against a bar of 0.40 and 1.71 for predicting no change", "least_change_taken_as_resolved": "0.8 eV"}}, "failed": {"a barrier's change between two metals on one substrate": "an error of 0.44 eV, against a bar of 0.40 and 0.38 for predicting no change", "work of separation": "an error in a change of 1.04 J/m², against a bar of 0.45 and 0.54 for predicting no change"}}, "known_limit": "Against measurements of liquid metals on crystals with a gap, this method's works of separation did worse than predicting no change. They are those of ideal, clean faces, and can be many times the measured ones, above all on diamond, SiC and nitrides. Where our DFT code holds a lanthanide's 4f shell in the core, it uses pslibrary's PAW files with an added f projector. That projector was set by agreement with VASP, so a repeat in VASP isn't wholly independent.", "warnings": ["The 4f electrons of Dy are held in the core, as for a trivalent atom, by pslibrary's PAW files with an added f projector that was set by agreement with VASP.", "Nothing tests how far the two crystals would react in time, or whether this interface could be grown. Other faces, endings or oxygen contents can give very different values."], "caution": "Some of these results are doubtful; see the notes after them.", "substrate": {"formula": "Sc2O2S", "space_group": "P6_3/mmc", "lattice_lengths_A": [3.527, 3.527, 12.538], "face": "(0001)", "cells_in_the_ending": 1, "outer_planes_before_relaxing": "O, Sc at 0.5 Å, S at 2.3 Å", "on_the_relaxed_bare_face": "each element's outermost atom lies at a depth of 0.0 Å for O, 0.6 Å for Sc and 2.4 Å for S", "hse06_gap_eV": 3.24, "r2scan_rvv10_gap_without_spin_orbit_coupling_eV": 2.39, "spin_orbit_coupling_included": false, "bare_ionisation_energy_eV": 6.01, "bare_electron_affinity_eV": 2.77}, "film": {"formula": "DyH2", "space_group": "Fm-3m", "lattice_lengths_A": [5.168, 5.168, 5.168], "face": "(111)", "cells_in_the_ending": 1, "outer_planes_before_relaxing": "H, Dy at 0.7 Å, H at 1.5 Å, H at 3.0 Å", "on_the_relaxed_bare_face": "each element's outermost atom lies at a depth of 0.0 Å for H and 1.0 Å for Dy", "note": "The lattice lengths are the unstrained crystal's, and the bare levels the strained film's.", "bare_work_function_eV": 3.12}, "fit": "1 cell of DyH₂(111) on 1 of Sc₂O₂S(0001), with [01-1] along [11-20], in 10.8 Å² and 27 atoms; the film is strained by −3.5% and −3.5% in the plane and +1.4% along its normal", "values": {"electron_barrier_eV": 0.47, "hole_barrier_eV": 2.78, "work_of_separation_J_per_m2": 1.95, "shortest_distance_across_A": 2.09, "interface_dipole_eV": -0.12}, "standard_errors": {"electron_barrier_eV": 0.2, "hole_barrier_eV": 0.2, "interface_dipole_eV": 0.2}, "definitions": {"electron_barrier_eV": "The substrate's conduction edge less the Fermi level.", "hole_barrier_eV": "The Fermi level less the substrate's valence edge.", "work_of_separation_J_per_m2": "The energy to part the interface into two relaxed slabs, with the film still strained.", "shortest_distance_across_A": "The shortest distance between an atom of the substrate and one of the film.", "interface_dipole_eV": "How far joining raises the film's levels against the substrate's, from where a common vacuum level puts them.", "standard_errors": "Rough allowances for tied endings, a field in a slab, charge in r²SCAN's bands or a semimetal's gap on the k-mesh. They aren't statistical, and leave out the method's own error."}, "search": ["the learned potential PET-MAD, with D3's dispersion, relaxed 32 placings, and has a work of separation of 2.27 J/m² for this one", "Sc₂O₂S ends, before relaxing and in one cell of its face, in O, Sc at 0.5 Å, S at 2.3 Å", "DyH₂ ends, before relaxing and in one cell of its face, in H, Dy at 0.7 Å, H at 1.5 Å, H at 3.0 Å", "the potential has no spin, and was given Y in place of Dy"], "other_endings": [], "bonding": "shortest distance across 2.09 Å (H–Sc, the film's atom first); contacts within 1.17 times their covalent radii and 0.7 Å of both atoms' shortest: H–Sc 9.3 per nm² at 2.09 Å, Dy–O 9.3 per nm² at 2.35 Å", "structure": {"cell_A": [[3.527, 0.0, 0.0], [-1.764, 3.055, 0.0], [0.0, 0.0, 43.2]], "symbols": "O Sc S Sc O O Sc S Sc O O Sc S Sc O H Dy H H Dy H H Dy H H Dy H", "substrate_atoms": 15, "positions_from_the_learned_potential_A": [[-0.0, 2.04, 6.79], [1.76, 1.02, 7.36], [1.76, 3.05, 9.15], [1.76, 1.02, 10.93], [-0.0, 2.04, 11.45], [1.76, 1.02, 13.08], [-0.0, 2.04, 13.6], [0.0, 0.0, 15.4], [-0.0, 2.04, 17.19], [1.76, 1.02, 17.71], [0.0, 2.04, 19.37], [1.76, 1.02, 19.82], [1.76, 3.05, 21.67], [1.76, 1.02, 23.38], [0.0, 2.04, 24.0], [0.01, 0.0, 36.41], [0.01, 2.04, 35.43], [1.77, 1.02, 34.68], [0.01, 2.04, 33.24], [1.77, 1.02, 32.41], [0.01, 0.0, 31.61], [1.77, 1.02, 30.17], [-1.76, 3.05, 29.37], [0.0, 2.04, 28.57], [-1.76, 3.05, 27.1], [0.0, 2.03, 26.32], [1.77, 1.02, 25.56]], "relaxed_positions_A": [[-0.0, 2.04, 6.79], [1.76, 1.02, 7.36], [1.76, 3.05, 9.15], [1.76, 1.02, 10.93], [-0.0, 2.04, 11.45], [1.76, 1.02, 13.08], [0.0, 2.04, 13.6], [0.0, 0.0, 15.4], [0.0, 2.04, 17.19], [1.76, 1.02, 17.71], [0.0, 2.04, 19.34], [1.76, 1.02, 19.86], [1.77, 3.05, 21.65], [1.77, 1.02, 23.44], [0.0, 2.04, 23.99], [-0.01, 0.01, 36.36], [-0.0, 2.04, 35.38], [1.76, 1.02, 34.63], [-0.01, 2.04, 33.19], [1.76, 1.02, 32.36], [-0.01, 0.01, 31.56], [1.77, 1.02, 30.16], [-1.75, 3.05, 29.34], [0.01, 2.03, 28.57], [-1.76, 3.05, 27.08], [0.01, 2.03, 26.34], [1.77, 1.02, 25.52]], "largest_force_eV_per_A": 0.015}, "notes_on_the_results": {"warnings": ["The Fermi level has reached r²SCAN's own conduction band, whose carriers hold it back, so the barriers are less sure. The edges are read just behind the relaxed atoms."]}, "run_times": ["structure search with the learned potential PET-MAD and D3 (27 atoms): 61 s on 16 vCPUs (AMD EPYC).", "r²SCAN+rVV10 potentials and edges of a bulk crystal in our DFT code (10 atoms): 7 s on 16 vCPUs (Intel Xeon).", "HSE06 band edges of a bulk crystal in our DFT code (10 atoms): 10 s on 16 vCPUs (AMD EPYC).", "r²SCAN+rVV10 relaxation of a slab in our DFT code, 3 runs (12 to 27 atoms): 15 to 64 s each on 16 vCPUs (AMD EPYC, Intel Xeon).", "r²SCAN+rVV10 single point of a slab in our DFT code, 3 runs (12 to 27 atoms): 9 to 96 s each on 16 vCPUs (AMD EPYC, Intel Xeon)."]}